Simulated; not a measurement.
{"series": "Thermal ALD from Ti(N(CH3)2)3Cp and AlCl3 and then H2", "what_changes": "the film or its face", "about": "These values are gathered from the members' own records, and the series may have further members that aren't given here. A pair of members is compared in the methods that have both. The methods disagree on it if two put it in opposite orders, each by more than any stated margin, and it's otherwise too close to tell if one is within that margin. Signs are counted likewise. A percentage is null where the mean size is within the margin. Agreement between methods doesn't show that they're right.", "quantities": [{"quantity": "the lowest temperature at which one dose of the precursor by itself leaves a C atom a nm² in broken ligands, in K", "methods_and_checks": ["Our own mean-field simulations of thermal ALD on one face of the film, every 25 °C from 50 to 650 °C, with rate constants from plane-wave DFT: rev-vdW-DF2's structures and vibrations, and each functional's single points. Doses are 10 Pa of the precursor for 2 s and 100 Pa of each co-reactant for 10 s. optB88-vdW is close kin to rev-vdW-DF2, and RPBE has no dispersion, which can give a molecule a false barrier to landing. The model has only the film's own surface and buries free carbon only where a quantity says so, so it can miss the decomposition that ends a real window. It assumes that by-products never return, so that an uphill cycle can run, that a dose of Si or B limits itself, and that just one layer of a compound film can react in a cycle, and mixes freely. It also assumes that H and a co-reactant's own species don't crowd the precursor's, though in DFT's layers they do. Many windows rest on that, so a note gives rev-vdW-DF2's value with shared crowding where it differs. Each cycle has its own list of steps, whose choice can change a carbon-bearing precursor's growth hundreds of times, and decide whether there is any. A full layer can jam, since a step's products need their whole size in it, which can give a false lack of growth. Growth can be very sensitive to those sizes: making one residue 7% smaller cut one cycle's a hundredfold, and giving fragments that differ only in H their own sizes, in place of one, moved some onsets by over 200 K, in several functionals alike. Growth counts as the film's where it's near its composition, the precursor doesn't go on depositing with its residues, and no one foreign solid stays favoured, with over one atom a nm² of its foreign elements on the face, through all the doses (in unlimited growth, the precursor's) of the last cycle, or of most of the last ones where they swing. One usually is after some dose, so a real film may be impure. Growth doesn't count as self-limited where a longer dose of the precursor, or of a co-reactant with Al or Zn, was found to raise the deposit steeply, to several layers. All four functionals put every checked deposition from a halide, a carbonyl or RuO4 too far uphill, by about half of its enthalpy's mean size, so a lack of growth, or etching, may be false even where they agree. This model missed our pass mark against published processes (70% of each outcome right, and temperatures within 50 K, better than guessing their median and 75% in order). So did an earlier version, whose cases guided its changes. It ran at its own doses, on flat faces, and is fitted to no case, but wasn't built blind to any. Growth counted, self-limited or not, at any temperature that the paper tried, unless one foreign solid stayed favoured. The figures are rev-vdW-DF2's. Its new cases are too few for a pass. Of 6 processes that grew the metal, it grew it in 3, but all of those are just old cases with one more dose. In 6 that grew an oxide or a nitride, it grew no metal, but nothing else either. For 7 precursors, its temperatures of decomposition were a mean 219 K from the published ones (42% of the absolute temperature; +162 K with its sign), or 120 K (23%; +40 K) if their carbon can become graphite, against 85 K for guessing their median. Many of the published ones are only upper bounds, and one is disputed. On the old cases, which are no test of the changes, it grew the metal in 19 of the 24 that did (RPBE in 4, and rev-vdW-DF2 in 2 if every adsorbate crowds every other), and wrongly in 3 of the 11 that didn't. It was off by 78 K (16%; +58 K) in 18 lowest reported temperatures of growth, against 47 K for guessing, and by 267 K (50%; +255 K) in 8 of decomposition, or 126 K (24%; +37 K) with graphite, against 86 K. Temperatures outside 50 to 650 °C count as those ends, and without graphite 9 of the 15 precursors didn't decompose below 650 °C. Most of the processes that grew the metal burn the ligands of Ru, Rh or Ir, and none confirms the model's growth from a chloride, or of a silicide or an aluminide. The model also missed our pass mark on published processes for Co, Cu, Ni, Pt, W and four nitrides, with no silicide or aluminide among them. They were listed beforehand, but the model was then changed after runs on closely related cycles, and a few weren't calculated. In rev-vdW-DF2 it grew the metal in 13 of 15 that did (7 if every adsorbate crowds every other, and 4 in RPBE), though two of those were only a Cu precursor's own decomposition. The count stayed at 13 until more of nitrogen's steps were added, which made it 14, but that came after these results had been seen, so the gain is no test. It grew the metal in just 2 of 12 more that had been set aside as poorer tests. It grew a conducting nitride in 2 of 10 that did, and only from 450 °C. Of 28 that gave an oxide, another nitride or nothing, it wrongly grew the conductor in 11 (4 with that crowding), and nothing in 14. With O₂ or O₃ as the only co-reactant, all 12 processes of Co, Cu, Ni and W really gave oxides, but it gave the metal in 7. It was off by a mean 122 K (23% of the absolute temperature; +89 K with its sign) in 11 lowest reported temperatures of growth, most of all on the nitrides, against 79 K for guessing their median. In 11 temperatures of decomposition, many only bounds and none on Cu or Ni, it was off by 264 K (51%; +264 K), or 135 K (26%; +84 K) with graphite, against 66 K. Those figures count as 650 °C the 2 that didn't grow below that, and the 7 that didn't decompose (1 with graphite)."], "members": [{"member": "Al₃Ti(110)", "note": "None up to 923 K in RPBE. The precursor's carbon has no sink in the model's main runs, so any that stays shuts the face, and limits the growth by assumption. A lack of deposition by the precursor alone, or a window's upper end, is therefore no sign that it's stable. In the other limit, if its carbon can also become graphite with no barrier, which may be too easy, the precursor alone still stops up to 650 °C in rev-vdW-DF2. Other residues, or fragments that don't reach bare C, can still shut the face, so that is no sign of stability either.", "rev-vdW-DF2": 398.0, "r²SCAN+rVV10": 423.0, "optB88-vdW": 423.0}, {"member": "γ-TiAl(110)", "note": "None up to 923 K in RPBE. Perhaps lower in rev-vdW-DF2 and r²SCAN+rVV10. With shared crowding, 348 K. The precursor's carbon has no sink in the model's main runs, so any that stays shuts the face, and limits the growth by assumption. A lack of deposition by the precursor alone, or a window's upper end, is therefore no sign that it's stable. In the other limit, if its carbon can also become graphite with no barrier, which may be too easy, the precursor alone still stops up to 650 °C in rev-vdW-DF2. Other residues, or fragments that don't reach bare C, can still shut the face, so that is no sign of stability either. Near or below the simulated amounts of C*, DFT's layers rebuild the face or react, so their saturation is unsure, and a real face may go on reacting.", "rev-vdW-DF2": 323.0, "r²SCAN+rVV10": 323.0, "optB88-vdW": 348.0}], "agreement": {"margin": 25.0, "all methods": {"on_each_member's_sign": {"agree": 2, "disagree": 0}, "on_each_pair's_order": {"agree": 1, "disagree": 0}}, "r²SCAN+rVV10 against rev-vdW-DF2": {"on_each_member's_sign": {"agree": 2, "disagree": 0}, "on_each_pair's_order": {"agree": 1, "disagree": 0}, "mean_difference": 12.5, "mean_absolute_difference_as_percent_of_the_mean_size": 3.5, "mean_absolute_difference_in_changes_between_members_as_percent_of_their_mean_size": 33.3}, "optB88-vdW against rev-vdW-DF2": {"on_each_member's_sign": {"agree": 2, "disagree": 0}, "on_each_pair's_order": {"agree": 1, "disagree": 0}, "mean_difference": 25.0, "mean_absolute_difference_as_percent_of_the_mean_size": 6.9, "mean_absolute_difference_in_changes_between_members_as_percent_of_their_mean_size": 0.0}}}, {"quantity": "the width of the film's window of self-limited growth up to 400 °C, in K (25 for each temperature in it)", "methods_and_checks": ["Our own mean-field simulations of thermal ALD on one face of the film, every 25 °C from 50 to 650 °C, with rate constants from plane-wave DFT: rev-vdW-DF2's structures and vibrations, and each functional's single points. Doses are 10 Pa of the precursor for 2 s and 100 Pa of each co-reactant for 10 s. optB88-vdW is close kin to rev-vdW-DF2, and RPBE has no dispersion, which can give a molecule a false barrier to landing. The model has only the film's own surface and buries free carbon only where a quantity says so, so it can miss the decomposition that ends a real window. It assumes that by-products never return, so that an uphill cycle can run, that a dose of Si or B limits itself, and that just one layer of a compound film can react in a cycle, and mixes freely. It also assumes that H and a co-reactant's own species don't crowd the precursor's, though in DFT's layers they do. Many windows rest on that, so a note gives rev-vdW-DF2's value with shared crowding where it differs. Each cycle has its own list of steps, whose choice can change a carbon-bearing precursor's growth hundreds of times, and decide whether there is any. A full layer can jam, since a step's products need their whole size in it, which can give a false lack of growth. Growth can be very sensitive to those sizes: making one residue 7% smaller cut one cycle's a hundredfold, and giving fragments that differ only in H their own sizes, in place of one, moved some onsets by over 200 K, in several functionals alike. Growth counts as the film's where it's near its composition, the precursor doesn't go on depositing with its residues, and no one foreign solid stays favoured, with over one atom a nm² of its foreign elements on the face, through all the doses (in unlimited growth, the precursor's) of the last cycle, or of most of the last ones where they swing. One usually is after some dose, so a real film may be impure. Growth doesn't count as self-limited where a longer dose of the precursor, or of a co-reactant with Al or Zn, was found to raise the deposit steeply, to several layers. All four functionals put every checked deposition from a halide, a carbonyl or RuO4 too far uphill, by about half of its enthalpy's mean size, so a lack of growth, or etching, may be false even where they agree. This model missed our pass mark against published processes (70% of each outcome right, and temperatures within 50 K, better than guessing their median and 75% in order). So did an earlier version, whose cases guided its changes. It ran at its own doses, on flat faces, and is fitted to no case, but wasn't built blind to any. Growth counted, self-limited or not, at any temperature that the paper tried, unless one foreign solid stayed favoured. The figures are rev-vdW-DF2's. Its new cases are too few for a pass. Of 6 processes that grew the metal, it grew it in 3, but all of those are just old cases with one more dose. In 6 that grew an oxide or a nitride, it grew no metal, but nothing else either. For 7 precursors, its temperatures of decomposition were a mean 219 K from the published ones (42% of the absolute temperature; +162 K with its sign), or 120 K (23%; +40 K) if their carbon can become graphite, against 85 K for guessing their median. Many of the published ones are only upper bounds, and one is disputed. On the old cases, which are no test of the changes, it grew the metal in 19 of the 24 that did (RPBE in 4, and rev-vdW-DF2 in 2 if every adsorbate crowds every other), and wrongly in 3 of the 11 that didn't. It was off by 78 K (16%; +58 K) in 18 lowest reported temperatures of growth, against 47 K for guessing, and by 267 K (50%; +255 K) in 8 of decomposition, or 126 K (24%; +37 K) with graphite, against 86 K. Temperatures outside 50 to 650 °C count as those ends, and without graphite 9 of the 15 precursors didn't decompose below 650 °C. Most of the processes that grew the metal burn the ligands of Ru, Rh or Ir, and none confirms the model's growth from a chloride, or of a silicide or an aluminide. The model also missed our pass mark on published processes for Co, Cu, Ni, Pt, W and four nitrides, with no silicide or aluminide among them. They were listed beforehand, but the model was then changed after runs on closely related cycles, and a few weren't calculated. In rev-vdW-DF2 it grew the metal in 13 of 15 that did (7 if every adsorbate crowds every other, and 4 in RPBE), though two of those were only a Cu precursor's own decomposition. The count stayed at 13 until more of nitrogen's steps were added, which made it 14, but that came after these results had been seen, so the gain is no test. It grew the metal in just 2 of 12 more that had been set aside as poorer tests. It grew a conducting nitride in 2 of 10 that did, and only from 450 °C. Of 28 that gave an oxide, another nitride or nothing, it wrongly grew the conductor in 11 (4 with that crowding), and nothing in 14. With O₂ or O₃ as the only co-reactant, all 12 processes of Co, Cu, Ni and W really gave oxides, but it gave the metal in 7. It was off by a mean 122 K (23% of the absolute temperature; +89 K with its sign) in 11 lowest reported temperatures of growth, most of all on the nitrides, against 79 K for guessing their median. In 11 temperatures of decomposition, many only bounds and none on Cu or Ni, it was off by 264 K (51%; +264 K), or 135 K (26%; +84 K) with graphite, against 66 K. Those figures count as 650 °C the 2 that didn't grow below that, and the 7 that didn't decompose (1 with graphite)."], "members": [{"member": "Al₃Ti(110)", "note": "The precursor's carbon has no sink in the model's main runs, so any that stays shuts the face, and limits the growth by assumption. A lack of deposition by the precursor alone, or a window's upper end, is therefore no sign that it's stable. In the other limit, if its carbon can also become graphite with no barrier, which may be too easy, the precursor alone still stops up to 650 °C in rev-vdW-DF2. Other residues, or fragments that don't reach bare C, can still shut the face, so that is no sign of stability either. In rev-vdW-DF2 at 325 to 400 °C a dose converts or removes nearly all of the main solid in the one layer within reach, so with a deeper reach it might go on. Near or below the simulated amounts of Cl*, DFT's layers rebuild the face or react, so their saturation is unsure, and a real face may go on reacting.", "rev-vdW-DF2": 0.0, "r²SCAN+rVV10": 0.0, "optB88-vdW": 0.0, "RPBE": 0.0}, {"member": "γ-TiAl(110)", "note": "The precursor's carbon has no sink in the model's main runs, so any that stays shuts the face, and limits the growth by assumption. A lack of deposition by the precursor alone, or a window's upper end, is therefore no sign that it's stable. In the other limit, if its carbon can also become graphite with no barrier, which may be too easy, the precursor alone still stops up to 650 °C in rev-vdW-DF2. Other residues, or fragments that don't reach bare C, can still shut the face, so that is no sign of stability either. In rev-vdW-DF2 at 325 to 400 °C a dose converts or removes nearly all of the main solid in the one layer within reach, so with a deeper reach it might go on. Near or below the simulated amounts of C* and Cl*, DFT's layers rebuild the face or react, so their saturation is unsure, and a real face may go on reacting.", "rev-vdW-DF2": 0.0, "r²SCAN+rVV10": 0.0, "optB88-vdW": 0.0, "RPBE": 0.0}], "agreement": {"margin": 25.0, "all methods but RPBE": {"on_each_member's_sign": {"agree": 0, "disagree": 0, "too_close_to_tell": 2}, "on_each_pair's_order": {"agree": 0, "disagree": 0, "too_close_to_tell": 1}}, "all methods": {"on_each_member's_sign": {"agree": 0, "disagree": 0, "too_close_to_tell": 2}, "on_each_pair's_order": {"agree": 0, "disagree": 0, "too_close_to_tell": 1}}, "r²SCAN+rVV10 against rev-vdW-DF2": {"on_each_member's_sign": {"agree": 0, "disagree": 0, "too_close_to_tell": 2}, "on_each_pair's_order": {"agree": 0, "disagree": 0, "too_close_to_tell": 1}, "mean_difference": 0.0, "mean_absolute_difference_as_percent_of_the_mean_size": null, "mean_absolute_difference_in_changes_between_members_as_percent_of_their_mean_size": null}, "optB88-vdW against rev-vdW-DF2": {"on_each_member's_sign": {"agree": 0, "disagree": 0, "too_close_to_tell": 2}, "on_each_pair's_order": {"agree": 0, "disagree": 0, "too_close_to_tell": 1}, "mean_difference": 0.0, "mean_absolute_difference_as_percent_of_the_mean_size": null, "mean_absolute_difference_in_changes_between_members_as_percent_of_their_mean_size": null}, "RPBE against rev-vdW-DF2": {"on_each_member's_sign": {"agree": 0, "disagree": 0, "too_close_to_tell": 2}, "on_each_pair's_order": {"agree": 0, "disagree": 0, "too_close_to_tell": 1}, "mean_difference": 0.0, "mean_absolute_difference_as_percent_of_the_mean_size": null, "mean_absolute_difference_in_changes_between_members_as_percent_of_their_mean_size": null}}}]}